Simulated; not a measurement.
{"title": "A radical breaks one of a surface atom's bonds (the etchant: I; the surface: Ge(110), with one H on each top Ge atom; the site: 1; the bond: to *Ge (a back bond); the atom's end groups: I₃; the atom's bonds to the solid: 1; the atom that the radical attacks: the reacting one; the earlier steps: 2 × HI)", "sort": "a radical breaks one of a surface atom's bonds", "series": [{"series": "A radical breaks one of a surface atom's bonds (the etchant: I; the atom's end groups: I₃; the atom's bonds to the solid: 1; the atom that the radical attacks: the reacting one; the earlier steps: 2 × HI; the kind of bond: one to the solid)", "what_changes": "the surface and its site", "here": "Ge(110), with one H on each top Ge atom; site 1; (*Ge)GeI₃; bond to *Ge (a back bond)"}, {"series": "A radical breaks one of a surface atom's bonds (the etchant: I; the surface: Ge(110), with one H on each top Ge atom; the site: 1; the atom's end groups at first: I; the atom that the radical attacks: the reacting one; the kind of bond: one to the solid; the earlier steps' gas: HI)", "what_changes": "the number of earlier steps on that atom, and where an atom has unlike bonds the one that breaks", "here": "2, (*Ge)GeI₃, bond to *Ge (a back bond)"}, {"series": "A radical breaks one of a surface atom's bonds (the etchant: X; the surface: Ge(110), with one H on each top Ge atom; the site: 1; the bond: to *Ge (a back bond); the atom's end groups: X₃; the atom's bonds to the solid: 1; the atom that the radical attacks: the reacting one; the earlier steps: 2 × HX)", "what_changes": "the halogen X", "here": "I"}], "method": "The structures were to be converged with r²SCAN+rVV10 on a slab, in the DFT code, after any search for them with a learned potential.", "no_result": "The step wasn't searched, since the product of the earlier step (*Ge)(*GeH)GeI₂ + HI(g) → (*Ge)GeI₃ + *GeH₂ rearranged as it relaxed. ", "run_times": ["r²SCAN+rVV10 relaxation, with the learned potential PET-MAD choosing the steps, 6 runs (84 to 88 atoms): 80 to 312 s each on 16 vCPUs (AMD EPYC, Intel Xeon).", "r²SCAN+rVV10 single point, with a search for lower electronic states, 6 runs (84 to 88 atoms): 173 to 464 s each on 16 vCPUs (AMD EPYC 9755, Intel Xeon 6975P-C).", "search for the lowest product with the learned potential PET-MAD and D3(BJ), 3 runs (86 to 88 atoms): 120 to 246 s each on 16 vCPUs (AMD EPYC, Intel Xeon).", "r²SCAN+rVV10 relaxation of a molecule in the DFT code, with the learned potential PET-MAD choosing the steps (2 atoms): 13 s on 8 vCPUs (AMD EPYC).", "r²SCAN+rVV10 single point of a molecule in the DFT code, with a search for lower electronic states (2 atoms): 13 s on 8 vCPUs (AMD EPYC)."]}